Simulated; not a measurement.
{"subject": "Segregation of In to the Σ7 (21-30)[0001] symmetric tilt boundary of Ru (hcp)", "series": ["Guests at the Σ7 (21-30)[0001] symmetric tilt boundary of Ru (hcp), in which the guest changes", "In at the grain boundaries of Ru (hcp), in which the boundary changes", "In at the Σ7 (21-30)[0001] symmetric tilt boundary of hcp metals, in which the host changes"], "method": "Plane-wave PAW r²SCAN, at a cutoff of 450 eV, with no spin–orbit coupling, zero-point energy or entropy. The periodic cell has 108 sites and one guest for every 0.61 nm² of the boundary, 8.3 Å from its images. Its size is fixed, and its second boundary, whose atoms are held, is 12.2 Å away. The learned potential PET-MAD proposed forms at the boundary from 31 starts. r²SCAN relaxed 7 of those forms, mostly the likeliest to be lowest. The perfect crystal, in a cell of 96 sites, was searched likewise. The starts had the guest both on sites and in holes, and an atom that it replaces goes to the perfect crystal. A guest beside a vacancy wasn't tried, and a large one may lie lower there. Relaxations ran to 0.015 eV/Å, looser than the program's default, on 6 k-points with a Gaussian smearing of 0.25 eV. Each energy is a single point on 39 k-points, at a smearing of 0.15 eV, with a search for lower electronic states, extrapolated to no smearing. In those the program solves a few k-points and interpolates to the rest, which isn't its default, and the search's trials take a coarser mesh. The other cells' meshes are about as dense. The other methods are such single points on r²SCAN's lowest structures, scaled to their own volume of Ru: PBEsol (360 eV, lengths × 0.9954) and RPBE (360 eV, lengths × 1.0116). Neighbours are an element's atoms up to 1.25 times as far as its nearest. A segregation energy is a form's energy less that of the guest's lowest form in the perfect crystal, so a negative one means that the boundary binds it. Whether the guest would dissolve or precipitate isn't tested.", "known_errors": "In our tests on 14 cases in metals, twice the area moved the lowest segregation energy by 0.04 eV on average (6% of the mean size, and at most 0.20 eV), and the change in the work of separation by 0.05 eV on average (5% of the mean size, and at most 0.39 eV). Harder searches on other potentials found a form over 0.05 eV lower, in the bulk or at the boundary, in none of 40 random cases, and on the faces in 1 of 40.", "lab_check": "This sort missed its lab check, of segregation energies in metals. Differences between guests' enthalpies in one metal were off by 0.43 eV, or 139% of their measured size. The median of three of our higher-energy boundaries stood for a polycrystal. Ours is the lowest site's energy at 0 K, while a measurement is made hot, and averages over many sites.", "clean_boundary": {"method": "r²SCAN", "crystal": "hcp", "sigma": 7, "disorientation_deg": 21.79, "energy_J_m2": 1.841, "excess_volume_A": 0.29, "work_of_separation_J_m2": 5.22, "roomiest_hole_radius_A": 2.02, "roomiest_hole_radius_in_the_bulk_A": 1.89, "repeat_in_coincidence_cells": 1, "found_by": "A search of 1,330 trials on interatomic potentials, ranked by the learned PET-MAD, varied the grains' slide, the boundary's number of atoms and its repeat, at the crystal's composition. r²SCAN relaxed the lowest candidates, and this is the lowest of those that ended soundly, or the simplest that ties with it."}, "in_the_perfect_crystal": [{"form": "in place of Ru", "r²SCAN": {"site_without_the_guest": {"neighbours": "12 Ru at a mean 2.67 Å", "Voronoi_volume_A3": 13.5}, "guest_to_neighbours_A": {"Ru": [2.72, 2.72, 2.72, 2.72, 2.72, 2.72, 2.76, 2.76, 2.76, 2.76, 2.76, 2.77]}, "guest_Voronoi_volume_A3": 14.6, "largest_move_of_the_host_A": 0.08, "guest_Bader_charge_e": 0.59}}], "at_the_boundary": [{"form": "in place of Ru, 1.0 Å from the plane (the roomiest site)", "such_places_per_nm2": 3.28, "r²SCAN": {"site_without_the_guest": {"neighbours": "13 Ru at a mean 2.87 Å", "Voronoi_volume_A3": 16.5}, "guest_off_that_site_A": 0.35, "guest_to_neighbours_A": {"Ru": [2.73, 2.77, 2.78, 2.89, 2.89, 2.92, 2.92, 2.96, 2.97, 3.01, 3.01, 3.27, 3.35]}, "guest_Voronoi_volume_A3": 17.7, "largest_move_of_the_host_A": 0.17, "guest_Bader_charge_e": 0.63, "segregation_energy_eV": -1.81}}, {"form": "in place of Ru, 2.7 Å from the plane", "such_places_per_nm2": 3.28, "r²SCAN": {"site_without_the_guest": {"neighbours": "11 Ru at a mean 2.69 Å", "Voronoi_volume_A3": 14.5}, "guest_to_neighbours_A": {"Ru": [2.7, 2.7, 2.79, 2.79, 2.8, 2.8, 2.8, 2.81, 2.82, 3.02, 3.02, 3.27, 3.27]}, "guest_Voronoi_volume_A3": 16.4, "largest_move_of_the_host_A": 0.27, "guest_Bader_charge_e": 0.61, "segregation_energy_eV": -0.98}}, {"form": "in place of Ru, 1.1 Å from the plane", "such_places_per_nm2": 3.28, "r²SCAN": {"site_without_the_guest": {"neighbours": "9 Ru at a mean 2.69 Å", "Voronoi_volume_A3": 15.2}, "guest_to_neighbours_A": {"Ru": [2.56, 2.69, 2.69, 2.74, 2.83, 2.88, 2.88, 3.0, 3.0, 3.06, 3.08]}, "guest_Voronoi_volume_A3": 16.6, "largest_move_of_the_host_A": 0.19, "guest_Bader_charge_e": 0.52, "segregation_energy_eV": -0.93}}, {"form": "in place of Ru, 2.3 Å from the plane", "such_places_per_nm2": 3.28, "r²SCAN": {"site_without_the_guest": {"neighbours": "11 Ru at a mean 2.68 Å", "Voronoi_volume_A3": 14.2}, "guest_to_neighbours_A": {"Ru": [2.56, 2.69, 2.69, 2.72, 2.86, 2.87, 2.87, 3.02, 3.02, 3.02, 3.05]}, "guest_Voronoi_volume_A3": 16.7, "largest_move_of_the_host_A": 0.79, "guest_Bader_charge_e": 0.52}}, {"form": "in place of Ru, 0.8 Å from the plane", "such_places_per_nm2": 3.28, "r²SCAN": {"site_without_the_guest": {"neighbours": "12 Ru at a mean 2.73 Å", "Voronoi_volume_A3": 14.3}, "guest_to_neighbours_A": {"Ru": [2.69, 2.69, 2.73, 2.73, 2.73, 2.77, 2.85, 2.85, 2.92, 2.93, 2.96, 3.06]}, "guest_Voronoi_volume_A3": 15.9, "largest_move_of_the_host_A": 0.18, "guest_Bader_charge_e": 0.53}}, {"form": "on a site of Ru, whose atom it has pushed into a hole, 1.0 Å from the plane", "such_places_per_nm2": 3.28, "r²SCAN": {"site_without_the_guest": {"neighbours": "13 Ru at a mean 2.87 Å", "Voronoi_volume_A3": 16.5}, "guest_off_that_site_A": 0.43, "guest_to_neighbours_A": {"Ru": [2.79, 2.82, 2.84, 2.94, 2.94, 2.95, 2.95, 3.0, 3.0, 3.02, 3.02, 3.15, 3.15, 3.46, 3.48]}, "guest_Voronoi_volume_A3": 18.1, "largest_move_of_the_host_but_for_the_pushed_atom_A": 1.22, "guest_Bader_charge_e": 0.69}}, {"form": "in place of Ru, 1.8 Å from the plane (the tightest site)", "such_places_per_nm2": 3.28, "r²SCAN": {"site_without_the_guest": {"neighbours": "11 Ru at a mean 2.64 Å", "Voronoi_volume_A3": 13.3}, "guest_to_neighbours_A": {"Ru": [2.49, 2.59, 2.6, 2.68, 2.68, 2.75, 2.75, 2.75, 2.91, 2.91, 2.92]}, "guest_Voronoi_volume_A3": 14.7, "largest_move_of_the_host_A": 0.23, "guest_Bader_charge_e": 0.55}}], "lowest_form": {"segregation_energy_eV": {"r²SCAN": -1.81, "PBEsol": -1.85, "RPBE": -1.75}, "agreement": "The methods agree on the sign. In r²SCAN, PBEsol and RPBE the boundary binds the guest. They span 0.10 eV, or 5% of the largest."}, "cohesion": {"method": "The cell is parted at the weakest cut that was found for the clean boundary (others may be as weak) by 13 Å of vacuum, with a dipole correction, and relaxed. The change in the work of separation is the guest's energy on the faces less that in its lowest form at the boundary (Rice and Wang's measure), so a positive one strengthens it and a negative one embrittles it. This is ideal brittle parting, with no plasticity, and it matters only as far as the guest gathers there. r²SCAN relaxed 4 of the potential's forms on the faces. Some places that would also draw an added Ru atom out of the perfect crystal aren't counted for an added guest.", "lab_check": "This sort passed its lab check, of the sign of a guest's effect on cohesion in metals. Most of those measurements are loose, and the size of the change is unchecked.", "doubts": ["Some of these results are doubtful; see the notes after them."], "with_the_guest_in_its_lowest_form_on_or_just_under_either_face": {"form": "in place of Ru, 0.2 Å beneath the outermost plane of a face", "r²SCAN": {"site_without_the_guest": {"neighbours": "7 Ru at a mean 2.66 Å"}, "guest_off_that_site_A": 0.35, "guest_to_neighbours_A": {"Ru": [2.8, 2.8, 2.81, 2.81, 2.87, 2.88, 2.98]}, "largest_move_of_the_host_A": 0.07, "guest_Bader_charge_e": 0.37, "change_in_work_function_eV": -0.06, "segregation_energy_eV": -2.85}, "change_in_work_of_separation_eV_per_guest": {"r²SCAN": -1.03, "PBEsol": -1.23, "RPBE": -1.08}, "at_this_coverage": {"r²SCAN": {"J_m2": -0.27, "percent_of_the_clean_work": -5.2}}, "agreement": "The methods agree on the sign. In r²SCAN, PBEsol and RPBE it lowers the work of separation of the boundary. They span 0.20 eV, or 16% of the largest."}, "with_the_guest_left_where_that_cut_finds_it": {"form": "in place of Ru, 0.3 Å beneath the outermost plane of a face", "r²SCAN": {"site_without_the_guest": {"neighbours": "8 Ru at a mean 2.63 Å"}, "guest_off_that_site_A": 0.6, "guest_to_neighbours_A": {"Ru": [2.75, 2.77, 2.83, 2.83, 2.86, 2.86, 3.17, 3.19]}, "largest_move_of_the_host_A": 0.05, "guest_Bader_charge_e": 0.42, "change_in_work_function_eV": -0.1, "segregation_energy_eV": -2.47}, "change_in_work_of_separation_eV_per_guest": {"r²SCAN": -0.66, "PBEsol": -0.67, "RPBE": -0.61}, "at_this_coverage": {"r²SCAN": {"J_m2": -0.17, "percent_of_the_clean_work": -3.3}}, "agreement": "The methods agree on the sign. In r²SCAN, PBEsol and RPBE it lowers the work of this parting, which isn't the easiest. They span 0.06 eV, or 9% of the largest."}, "notes_on_the_results": {"doubts": ["In r²SCAN, PBEsol and RPBE, on the faces, the cell without the guest is magnetic, which may be an artefact."]}}, "structure": {"about": "The lowest form at the boundary, relaxed in r²SCAN, in Å, from the guest outwards. The boundary is normal to z.", "cell": [[4.262, 7.154, 0.0], [-4.262, 7.154, 0.0], [0.0, 0.0, 24.483]], "atoms": "In 0.00 0.00 0.00; Ru 0.00 -2.73 -0.10; Ru 0.00 2.36 1.45; Ru 0.00 2.27 -1.61; Ru 2.17 0.82 1.72; Ru -2.17 0.82 1.72; Ru -2.18 0.71 -1.82; Ru 2.18 0.71 -1.82; Ru -2.17 -1.69 1.12; Ru 2.17 -1.69 1.12; Ru 2.17 -1.65 -1.29; Ru -2.17 -1.65 -1.29; Ru 0.00 0.28 3.26; Ru 0.00 -2.25 2.48; Ru 0.00 0.20 -3.41; Ru 0.00 -2.32 -2.63; Ru -2.12 2.83 -0.08; Ru 2.12 2.83 -0.08; Ru 2.14 -1.22 3.63; Ru -2.14 -1.22 3.64; Ru 0.00 4.44 -0.11; Ru -2.13 -1.31 -3.83; Ru 2.13 -1.31 -3.83; Ru 2.14 3.36 2.65; Ru -2.14 3.37 2.65; Ru -2.15 3.28 -2.79; Ru 2.15 3.28 -2.79; Ru 0.00 2.85 4.11; Ru 0.00 -4.81 1.40; Ru -2.14 1.32 4.38; Ru 2.14 1.32 4.38; Ru 0.00 2.77 -4.26; Ru 2.13 1.25 -4.54; Ru -2.13 1.25 -4.54; Ru 0.00 -4.95 -1.50; Ru 0.00 -1.73 5.09; Ru 0.00 4.89 2.47; Ru 0.00 4.81 -2.66; Ru 0.00 -1.83 -5.26; Ru 0.00 0.81 5.85; Ru 0.00 -4.29 4.11; Ru 0.00 0.72 -6.01; Ru 0.00 -4.37 -4.25; Ru -2.13 -3.27 5.33; Ru 2.13 -3.27 5.33; Ru -2.13 -0.72 6.27; Ru 2.13 -0.72 6.27; Ru 2.13 -3.36 -5.49; Ru -2.13 -3.36 -5.49; Ru 2.13 -0.81 -6.41; Ru -2.13 -0.81 -6.41; Ru 0.00 7.01 0.34; Ru 0.00 5.42 5.09; Ru 0.00 5.33 -5.26; Ru -2.13 1.83 7.01; Ru 2.13 1.83 7.01; Ru 0.00 -6.86 3.20; Ru 0.00 3.36 6.79; Ru 0.00 3.26 -6.95; Ru -2.13 1.73 -7.19; Ru 2.13 1.73 -7.19; Ru 0.00 -6.96 -3.40; Ru 0.00 -3.80 6.79; Ru 0.00 -1.25 7.74; Ru 0.00 -3.89 -6.94; Ru 0.00 -1.32 -7.89; Ru 0.00 1.31 8.44; Ru 0.00 -6.35 5.86; Ru 0.00 1.21 -8.64; Ru -2.13 -2.77 8.01; Ru 2.13 -2.77 8.01; Ru 0.00 -6.43 -6.01; Ru -2.13 -2.86 -8.15; Ru 2.13 -2.86 -8.15; Ru 2.13 -0.20 8.89; Ru -2.13 -0.20 8.89; Ru -2.13 -0.31 -9.09; Ru 2.13 -0.31 -9.09; Ru 0.00 5.91 7.74; Ru 0.00 5.84 -7.89; Ru 0.00 -3.26 9.49; Ru 2.13 2.32 9.60; Ru -2.13 2.32 9.60; Ru 0.00 -3.37 -9.62; Ru 0.00 3.90 9.49; Ru 0.00 -5.84 8.44; Ru -2.13 2.23 -9.79; Ru 2.13 2.23 -9.79; Ru 0.00 3.78 -9.62; Ru 0.00 -5.95 -8.64; Ru 0.00 -0.71 10.51; Ru 0.00 -0.86 -10.58; Ru 0.00 1.65 10.96; Ru 2.13 -2.17 10.76; Ru -2.13 -2.17 10.76; Ru 0.00 1.68 -11.14; Ru -2.13 -2.34 -10.85; Ru 2.13 -2.34 -10.85; Ru 2.13 0.12 -11.92; Ru -2.13 0.13 -11.92; Ru 0.00 -5.50 10.96; Ru 0.00 6.30 -10.58; Ru 0.00 6.44 10.51; Ru 0.00 -5.47 -11.14; Ru 0.00 -2.85 12.16; Ru -2.13 2.71 12.13; Ru 2.13 2.71 12.13; Ru 0.00 4.31 12.16"}, "run_times": ["relaxations with the learned potential PET-MAD, which propose the guest's sites, 3 runs (96 to 108 atoms): 68 to 186 s each on 16 vCPUs (AMD EPYC, Intel Xeon).", "r²SCAN relaxation, 15 runs (96 to 109 atoms): 79 to 1,540 s each on 8 vCPUs (AMD EPYC, Intel Xeon).", "r²SCAN single point, with a search for lower electronic states, in the DFT code, 2 runs (96 atoms): 659 to 3,491 s each on 8 vCPUs (AMD EPYC, Intel Xeon).", "PBEsol stresses of the perfect crystal, for its lattice, in the DFT code (2 atoms): 13 s on 16 vCPUs (AMD EPYC).", "PBEsol single point, with a search for lower electronic states, in the DFT code, 4 runs (96 to 108 atoms): 295 to 519 s each on 8 vCPUs (AMD EPYC, Intel Xeon).", "RPBE stresses of the perfect crystal, for its lattice, in the DFT code (2 atoms): 13 s on 16 vCPUs (AMD EPYC).", "RPBE single point, with a search for lower electronic states, in the DFT code, 4 runs (96 to 108 atoms): 255 to 2,093 s each on 8 vCPUs (AMD EPYC, Intel Xeon).", "r²SCAN single point, with a search for lower electronic states, in the DFT code, 2 runs (108 atoms): 38 to 113 s each on one H200.", "r²SCAN single point, with a search for lower electronic states, in the DFT code, 7 runs (108 to 109 atoms): 555 to 1,970 s each on 16 vCPUs (AMD EPYC, Intel Xeon).", "r²SCAN relaxation, in which at least one calculation stopped for want of memory: 272 s on 8 vCPUs (AMD EPYC).", "r²SCAN relaxation, 5 runs (108 atoms): 410 to 1,324 s each on 16 vCPUs (AMD EPYC, Intel Xeon).", "r²SCAN relaxation (108 atoms): 43 s on one H100.", "r²SCAN single point, with a search for lower electronic states, in the DFT code, 3 runs (108 atoms): 121 to 135 s each on one H100.", "PBEsol single point, with a search for lower electronic states, in the DFT code, 2 runs (108 atoms): 55 to 58 s each on one H100.", "PBEsol single point, with a search for lower electronic states, in the DFT code (108 atoms): 59 s on one H200.", "RPBE single point, with a search for lower electronic states, in the DFT code, 2 runs (108 atoms): 57 to 67 s each on one H100.", "RPBE single point, with a search for lower electronic states, in the DFT code (108 atoms): 53 s on one H200."]}